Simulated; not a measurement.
{"formula": "Sr3GeO", "space_group": "Imma", "property": "Seebeck coefficient against doping and temperature", "of": {"carriers": "holes"}, "method": {"name": "Boltzmann equation at a constant relaxation time, on HSE06's bands with spin–orbit coupling, as our own script fitted them to its levels and r²SCAN's", "program": "The DFT code and BoltzTraP2 26.3.1", "known_error": "In our tests on 16 doped crystals with gaps under 1 eV in r²SCAN, it missed 66 measured coefficients by 20 μV/K in the median, and nine in ten by under 70."}, "notes": ["BoltzTraP2 interpolated the bands from 150 k-points that symmetry leaves distinct, and misses further points near the edges by about 3 meV.", "The undoped values hang on the gap, and the coefficient above all on the assumption that electrons and holes have the same relaxation time. At 300 and 600 K they hold only for a perfect crystal, since a real one's defects can outnumber so few carriers. At 300 K the coefficient can be tens of μV/K off, since the sums count no state over 18 kT from the Fermi level.", "Each mass is that of one parabolic band with as many holes and the same conductivity or Seebeck coefficient. Those are of the holes alone, and count the undoped crystal's own among them.", "The values without an axis are for grains of all orientations side by side.", "While one sign of carrier conducts, the coefficient depends on how the relaxation time changes with energy, and not on its length. The second set of values has scattering in proportion to the density of states, which in doped crystals missed measurements by more, nearly always falling short, and sometimes had the wrong sign.", "Doping only moves the Fermi level in the static crystal's bands, which is crude at 10²¹ per cm³. Phonon drag and polarons are left out, and whether the crystal can be so doped or so heated isn't calculated.", "The remaining notes are on the crystal's structure and ground state.", "A measured crystal that otherwise matches it is reported with a distortion to a lower symmetry, which the calculated one lacks."], "caution": "Some of these results are doubtful; see the notes after them.", "values": {"net_doping_per_cm3": [1e+18, 1e+19, 1e+20, 1e+21], "seebeck_coefficient_microvolt_per_K": {"300 K": [326, 167, 74, 25], "600 K": [463, 281, 137, 51], "900 K": [222, 349, 189, 76]}, "seebeck_coefficient_with_scattering_by_density_of_states_microvolt_per_K": {"300 K": [220, 75, 22, -12], "600 K": [343, 166, 51, -17], "900 K": [182, 230, 85, -12]}, "seebeck_coefficient_by_axis_microvolt_per_K": {"a": {"300 K": [319, 160, 73, 29], "600 K": [456, 276, 136, 58], "900 K": [187, 346, 190, 85]}, "b": {"300 K": [361, 193, 78, 22], "600 K": [487, 301, 143, 47], "900 K": [257, 363, 194, 72]}, "c": {"300 K": [312, 154, 70, 24], "600 K": [448, 268, 131, 49], "900 K": [221, 339, 183, 72]}}, "conductivity_over_relaxation_time_1e18_per_ohm_m_s": {"300 K": [0.13, 1.2, 8.9, 51], "600 K": [0.1, 1.0, 8.4, 49], "900 K": [0.18, 0.86, 7.5, 45]}, "conductivity_over_relaxation_time_by_axis_1e18_per_ohm_m_s": {"a": {"300 K": [0.13, 1.1, 8.0, 47], "600 K": [0.098, 0.92, 7.5, 45], "900 K": [0.17, 0.78, 6.7, 42]}, "b": {"300 K": [0.096, 1.0, 9.6, 56], "600 K": [0.097, 0.96, 9.0, 54], "900 K": [0.18, 0.88, 8.1, 49]}, "c": {"300 K": [0.17, 1.4, 9.2, 50], "600 K": [0.12, 1.1, 8.6, 47], "900 K": [0.19, 0.91, 7.6, 43]}}, "undoped_seebeck_coefficient_microvolt_per_K": {"300 K": 4, "600 K": 0, "900 K": 3}, "undoped_seebeck_coefficient_with_scattering_by_density_of_states_microvolt_per_K": {"300 K": 334, "600 K": 102, "900 K": 24}, "undoped_seebeck_coefficient_by_axis_microvolt_per_K": {"a": {"300 K": -2, "600 K": -46, "900 K": -40}, "b": {"300 K": -192, "600 K": 16, "900 K": 42}, "c": {"300 K": 159, "600 K": 28, "900 K": 6}}, "undoped_conductivity_over_relaxation_time_1e18_per_ohm_m_s": {"300 K": 1.6e-05, "600 K": 0.013, "900 K": 0.16}, "undoped_conductivity_over_relaxation_time_by_axis_1e18_per_ohm_m_s": {"a": {"300 K": 1.6e-05, "600 K": 0.013, "900 K": 0.16}, "b": {"300 K": 1.4e-05, "600 K": 0.012, "900 K": 0.15}, "c": {"300 K": 1.8e-05, "600 K": 0.014, "900 K": 0.17}}, "undoped_carriers_of_each_sign_per_cm3": {"300 K": 60000000000000.0, "600 K": 6.1e+16, "900 K": 9.2e+17}, "fermi_level_below_the_valence_band_top_eV": {"300 K": [-0.02, 0.06, 0.2, 0.49], "600 K": [-0.13, 0.0, 0.17, 0.47], "900 K": [-0.23, -0.08, 0.13, 0.44]}, "conductivity_mass_in_electron_masses": {"300 K": [0.22, 0.24, 0.32, 0.55], "600 K": [0.27, 0.28, 0.34, 0.58], "900 K": [0.33, 0.33, 0.38, 0.63]}, "seebeck_mass_in_electron_masses": {"300 K": [0.27, 0.33, 0.55, 0.82], "600 K": [0.41, 0.44, 0.58, 0.86], "900 K": [0.53, 0.54, 0.63, 0.88]}, "highest_power_factor_over_relaxation_time_1e10_W_per_m_K2_s": {"300 K": 5.2, "600 K": 17, "900 K": 31}, "doping_at_that_power_factor_per_cm3": {"300 K": 2e+20, "600 K": 2e+20, "900 K": 3e+20}, "seebeck_coefficient_at_that_power_factor_microvolt_per_K": {"300 K": 61, "600 K": 105, "900 K": 128}, "with_a_coefficient_of_at_least_100_microvolt_per_K": {"highest_power_factor_over_relaxation_time_1e10_W_per_m_K2_s": {"300 K": 4.2}, "doping_at_that_power_factor_per_cm3": {"300 K": 4e+19}, "seebeck_coefficient_at_that_power_factor_microvolt_per_K": {"300 K": 100}}, "gap_of_these_bands_eV": 0.56}, "structure": {"cell": {"a": 7.086, "b": 10.046, "c": 7.129}, "sites": [["Sr", "4e", 0, 0.25, 0.061], ["Sr", "8g", 0.25, 0.5316, 0.25], ["Ge", "4e", 0, 0.25, 0.5044], ["O", "4a", 0, 0, 0]], "relaxed_in": "r²SCAN+rVV10", "starting_structure": "a guess, made by putting other elements into another crystal's structure, and relaxing or resizing it with learned potentials"}, "ground_state": {"method": "r²SCAN+rVV10", "program": "dft", "energy_above_hull_meV_per_atom": 0, "magnetic_order": "none"}, "notes_on_the_results": {"notes": ["The bands are r²SCAN's, corrected by a fit to HSE06's own levels at 42 k-points. Near the edges the fit misses a point that is left out of it by about 4 meV, on average.", "The bands have a gap of 0.56 eV, against a gap of 0.39 eV in r²SCAN with spin–orbit coupling. HSE06 was made self-consistent on a thin k-mesh, which can widen a narrow gap by about 0.05 eV.", "Within 0.3 eV of their top, the valence bands have maxima at Γ (one valley), at Γ (one valley, 0.07 eV lower) and at Γ (one valley, 0.21 eV lower).", "The undoped crystal's own electrons and holes change the coefficient by 10 μV/K or more up to 10¹⁸ per cm³ at 900 K, and the second set's often at heavier doping and lower temperature too. Those values hang on the gap, and on giving electrons and holes the same relaxation time.", "The highest power factor is sought among the dopings of 10¹⁷ to 10²¹ per cm³ that give the coefficient the carriers' own sign, and leave the Fermi level within 0.5 eV of the gap. At 300 K its coefficient is under 100 μV/K in size, so the carriers' own conduction of heat would leave a poor thermoelectric.", "The remaining notes are on the crystal's structure and ground state.", "In r²SCAN+rVV10, a gap as narrow as this crystal's is often half the real one, or less."]}, "run_times": {"this_property": ["r²SCAN single point, 2 runs (10 atoms): 5 s (48 k-points) and 22 s (144 k-points) on 4 vCPUs.", "r²SCAN single point with band energies (10 atoms, 108 k-points, bands at 98 k-points): 10 s on 16 vCPUs (AMD EPYC).", "r²SCAN single point with band energies (10 atoms, 108 k-points, bands at 5 k-points): 16 s on 4 vCPUs (Intel Xeon).", "r²SCAN+SOC single point with band energies, 5 runs (10 atoms, 4×4×4 k-mesh): from 9 s (bands at 6 k-points) to 23 s (bands at 40 k-points) on 16 vCPUs (AMD EPYC), summing to 89 s.", "Gaussian-process model of a hybrid's correction to the bands, 3 runs: 1 s each on 4 vCPUs (Intel Xeon), summing to 3 s.", "HSE06+SOC single point with band energies, 2 runs (10 atoms, 16 k-points, light settings): 83 s (bands at 16 k-points) and 95 s (bands at 20 k-points) on 16 vCPUs (AMD EPYC).", "BoltzTraP2, band interpolation and Boltzmann transport (10 atoms, 15 bands, 150 irreducible k-points): 9 s on 4 vCPUs (Intel Xeon).", "BoltzTraP2, band interpolation and search for valleys (10 atoms, 15 bands, 150 irreducible k-points): 7 s on 4 vCPUs (Intel Xeon).", "Together these used 78 vCPU-minutes."]}}